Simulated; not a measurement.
{"formula": "Y7Co6Al7", "space_group": "P4/mbm", "property": "orbital make-up of the electronic states", "method": {"name": "r²SCAN, with Löwdin's projections of the states", "program": "our DFT code", "known_error": "In our tests on 61 crystals, our DFT code and VASP agreed within 0.05 eV on a centre and 1 point on a share nine times in ten, but another choice of orbitals often changes a share by 10 to 60% of itself, and typically moves a centre by 0.1 eV, or by 0.3 for an early metal's d and 0.7 for a metal's p."}, "notes": ["Our DFT code projects the states on free atoms' orbitals, made orthogonal by Löwdin's method, and our own script averages over energy, so counts and shares are approximate.", "A shell's centre is the mean energy of the middle 80% of its filled states, over all its element's atoms, and its marks are the means around their 10% and 90% points. Its count includes its share of the bonds, so a formally empty shell has one too.", "Energies are from the Fermi level, and states are counted down to −12 eV, or −17 for Y 4d and Al 3p. A shell may have gaps between its marks, so its centre is a mean and needn't be a level. Weight in a distant band can pull a mark far out, and the centre too.", "Densities of states are of both spins, and are converged to about 5%, except beside narrow peaks and in dips. Those at the Fermi level are averaged over about 0.1 eV, so beside a steep edge they take in its tail.", "The rest of the states lies in shells that aren't named, such as most elements' outer s, or in no orbital, as between the atoms. Most metals' empty p shells aren't projected on, so their neighbours' counts and shares take in part of that weight.", "The d shell of Y is wide enough to take in part of the neighbours' states, so its weight in the filled states and at the Fermi level can be too high.", "The remaining notes are on the crystal's structure and ground state.", "r²SCAN can give a metal moments that are too large, or that the real one lacks, and can choose the wrong order."], "caution": "The crystal's structure or ground state is in some doubt; see the notes after the results.", "values": {"filled_shells": {"Y 4d": {"electrons_per_atom": 2.2, "centre_eV": -2.08, "lower_mark_eV": -5.0, "upper_mark_eV": -0.4}, "Co 3d": {"electrons_per_atom": 7.9, "centre_eV": -1.69, "lower_mark_eV": -2.9, "upper_mark_eV": -0.7}, "Al 3p": {"electrons_per_atom": 2.3, "centre_eV": -2.5, "lower_mark_eV": -5.4, "upper_mark_eV": -0.6}}, "states_at_the_fermi_level_per_eV_per_atom": 0.48, "mean_states_per_eV_per_atom_in_ranges_from_the_fermi_level": {"−1.5 to 0 eV": 1.11, "−0.3 to 0 eV": 0.57, "0 to 0.3 eV": 0.47, "0 to 1.5 eV": 0.67}, "shares_at_the_fermi_level_percent": {"Y 4d": 36, "Co 3d": 34, "Al 3p": 16, "the rest": 14}, "states_at_the_fermi_level_per_eV_per_atom_of_its_element": {"Y 4d": 0.49, "Co 3d": 0.55, "Al 3p": 0.22}}, "structure": {"cell": {"a": 13.441, "c": 4.13}, "sites": [["Y", "2a", 0, 0, 0], ["Y", "4h", 0.1317, 0.6317, 0.5], ["Y", "8i", 0.0462, 0.2623, 0], ["Co", "4h", 0.4255, 0.9255, 0.5], ["Co", "8i", 0.1644, 0.7842, 0], ["Al", "2d", 0, 0.5, 0], ["Al", "4h", 0.2873, 0.7873, 0.5], ["Al", "8j", 0.0958, 0.8624, 0.5]], "relaxed_in": "r²SCAN", "starting_structure": "a guess, made by putting other elements into another crystal's structure, and relaxing or resizing it with learned potentials"}, "ground_state": {"method": "r²SCAN", "program": "our DFT code", "energy_above_hull_meV_per_atom": 0, "magnetic_order": "ferrimagnetic", "kind_of_order_is_decided_in_this_method": false}, "notes_on_the_results": {"notes": ["Within 1.5 eV of the Fermi level the density of states, per eV and atom and averaged over about 0.1 eV, is highest (1.51) at −1.20 eV. Within 1.5 eV of the Fermi level it is lowest (0.44) at +0.10 eV.", "The remaining notes are on the crystal's structure and ground state.", "The magnetic order is undecided, since the lowest states are too close to rank with confidence.", "In its magnetic order, a distortion shifts atoms by up to 0.01 Å, which is averaged out in the structure that is given."]}, "run_times": {"this_property": ["Our DFT code, r²SCAN single point with density of states (80 atoms, 45 k-points, 200-point k-mesh for the density of states, spin-polarised): 33 min on 16 vCPUs (Intel Xeon)."]}}